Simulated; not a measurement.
{"formula": "Ca4SiI4", "space_group": "C2/m", "property": "band gap", "method": {"name": "HSE06, without phonons or spin–orbit coupling, but for the values that name the coupling", "program": "dft", "known_error": "In our tests on 150 semiconductors to which it gave 1 to 4 eV, HSE06 missed the measured gap by 0.3 eV on average, and was up to about 1 eV too narrow in ionic ones."}, "notes": ["The change that spin–orbit coupling makes to the gap is from HSE06 made self-consistent with it.", "Coordinates of k are in the reciprocal axes of the conventional cell."], "structure": {"cell": {"a": 14.935, "b": 4.445, "c": 10.884, "beta": 120.13}, "sites": [["Ca", "4i", 0.1799, 0, 0.2742], ["Ca", "4i", 0.4183, 0, 0.0866], ["Si", "2a", 0, 0, 0], ["I", "4i", 0.1916, 0, 0.7949], ["I", "4i", 0.3919, 0, 0.5833]], "relaxed_in": "r²SCAN+rVV10", "starting_structure": "a guess, made by putting other elements into another crystal's structure, and relaxing or resizing it with learned potentials"}, "values": {"band_gap_eV": 1.11, "gap_type": "indirect", "valence_top_at": "Γ", "conduction_bottom_at": "zone-boundary point k = (0.5, 0.5, 0)", "least_direct_gap_eV": 1.2, "least_direct_gap_at": "zone-boundary point k = (1, 0, 0)", "band_gap_with_spin_orbit_eV": 1.11, "least_direct_gap_with_spin_orbit_eV": 1.2}, "ground_state": {"method": "r²SCAN+rVV10", "program": "dft", "energy_above_hull_meV_per_atom": 0, "band_gap_eV": 0.77, "band_gap_with_spin_orbit_eV": 0.77, "magnetic_order": "none"}, "run_times": {"this_property": ["HSE06 single point with band energies, 2 runs (9 atoms): 13 s (16 k-points, bands at 1 k-point) and 19 s (54 k-points, bands at 6 k-points) on 16 vCPUs (Intel Xeon).", "HSE06+SOC single point with band energies (9 atoms, 16 k-points, bands at 1 k-point): 32 s on 16 vCPUs (AMD EPYC).", "Together these used 17 vCPU-minutes."]}}